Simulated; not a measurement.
{"property": "how strain changes a point defect's energies", "host": "α-quartz", "formula": "SiO2", "defect": "Al on a site of Si paired with an interstitial H", "symbol": "Al_Si–H_i", "method": "Plane-wave PAW DFT, in a supercell of 144 sites with one k-point away from Γ, Gaussian smearing of 0.01 eV and no symmetry, at 0 K and without vibrations, dispersion or spin–orbit coupling. Each charge starts from its own lowest site, structure and spin, which a search of many sites, rebonded shapes and random moves had found in r²SCAN and HSE06, without strain and with an older build. HSE06 relaxed the atoms to 0.005 eV/Å without strain, and to 0.01 at each strain of the series. DD-r²SCAN, r²SCAN and HSEsol each moved the atoms again, without strain. Each method has its own lattice and elastic constants, and its cutoff's middle is 510 eV in HSE06, 570 eV in DD-r²SCAN, 570 eV in r²SCAN and 570 eV in HSEsol. DD-r²SCAN is a dielectric-dependent global hybrid on r²SCAN, whose 41.7% of exact exchange is the inverse of r²SCAN's optical permittivity. G₀W₀ gives only the slope of the host's gap, on r²SCAN's orbitals and lattice and among 4×4×2 k-points, and warned that its gap or screening isn't converged. Each relaxed cell was searched for lower electronic states, with an open shell's net spin held. A strained one starts from the unstrained structure and magnetic order, so another form may come lower under strain. Dipoles come from the stress less the perfect supercell's, averaged over the defect's own symmetry. Charged formation energies have Kumagai and Oba's correction, with r²SCAN's static permittivity and its slope in the strain. Their dipoles take the band edge's own slope, in place of the program's estimated offset.", "known_error": "Against measurements, and as a share of their mean size, HSE06 missed the volumes of 12 dopants in Si, Ge, GaAs and diamond by 20% on average, the pressure shifts of 16 levels in Si, Ge, GaAs and InP by 19%, and the traceless dipoles of 6 defects in Si and diamond by 26%, with every clear sign right. Most of those levels' shifts are largely the band's own. No other host was checked, and so no oxide or nitride.", "definitions": "Strain and stress are positive in tension. The conventional cell's a lies along x and its b in the plane of x and y, and tensors are listed as xx, yy, zz, yz, xz and xy. The elastic dipole is minus the formation energy's slope in the strain, with the atoms' chemical potentials fixed. The relaxation volume is that energy's slope in the pressure, where 1 Å³ is 6.24 meV/GPa. It's the crystal's change of volume at a fixed number of sites. An atom's listed neighbours are only its nearest, and may leave out bonds that are over about a tenth longer. A charged defect's values depend on where its electrons go, and have the Fermi level tied to the valence band's top unless they name the conduction band. Where a strain splits either edge, dipoles and slopes take its mean, while the series takes the highest valence state and the lowest conduction one. Under biaxial strain the crystal is a film on the named plane with a free face, and under uniaxial stress a bar along the named direction with free sides, both by linear elasticity. Slopes are for the printed orientation under each equivalent plane or direction. The series takes at each sign the one that lowers the energy most, as if the defect could turn. Each charge is oriented and turned by itself, so the difference of two charges' printed slopes needn't be a level's. The values hold only for the printed form and its copies under the host's symmetry. Any form on an unlike site or along an unlike bond wasn't strained, though it can lie close in energy and have slopes of the other sign.", "notes": ["In this host relaxation volumes, and the slopes that follow from them, can depend on the supercell's size. In r²SCAN a larger supercell changed 5 of 14 tested states' relaxation volumes in this host by 12 to 26%.", "A charged state's volume from the pressure series' energies is rough in this host. A level that involves a strongly relaxed state can depend on the cell. ", "By the search it can also take the charge -2, at which it wasn't strained.", "All the methods share a supercell and k-point that needn't have the host's symmetry. Where an unpaired electron has nearly equal orbitals to choose from, that can pick one or turn the dipole.", "r²SCAN has no value for the charge +1, since its spin was shared out differently."], "host_crystal": {"space_group": "P3_221", "a_b_c_Å": {"HSE06": [4.982, 4.982, 5.467], "DD-r²SCAN": [4.904, 4.904, 5.392], "r²SCAN": [4.919, 4.919, 5.416], "HSEsol": [4.932, 4.932, 5.418]}, "volume_per_atom_Å3": {"HSE06": 13.06, "DD-r²SCAN": 12.48, "r²SCAN": 12.61, "HSEsol": 12.68}, "bulk_modulus_GPa": {"HSE06": 32, "DD-r²SCAN": 36, "r²SCAN": 38, "HSEsol": 31}, "elastic_constants_in_HSE06_GPa": {"C11": 87, "C12": -3, "C13": 7, "C14": 20, "C24": -20, "C33": 94, "C44": 55, "C56": 20, "C66": 45}, "band_gap_eV": {"HSE06": 7.7, "DD-r²SCAN": 10.63, "r²SCAN": 6.61, "HSEsol": 7.73}, "gap_under_pressure_meV_per_GPa": {"HSE06": 105.0, "DD-r²SCAN": 129.0, "r²SCAN": 93.1, "HSEsol": 104.0, "G₀W₀": 77.2}, "dipole_to_add_per_unit_charge_for_the_conduction_band_in_HSE06_eV": [3.5, 3.5, 3.0, 0.0, 0.0, 0.0]}, "states": [{"charge": 1, "net_spin_μB": 1, "structure_in_HSE06": {"point_group_within_0.04_Å": "1", "in_words": "One Al has 4 O at 1.66 to 1.83 Å, and lies on a site of Si, which in the perfect crystal has 4 neighbours at a mean 1.61 Å. One H lies between the sites, with 1 O at 0.98 Å. The host's other largest moves are O by 0.34 Å and O by 0.31 Å. The largest moments, in μB, are 0.51 on O and 0.28 on O.", "nearest_atoms_Å": ["Al 0.53 0.93 -0.57", "H -0.59 -0.89 0.51", "O -0.62 0.09 0.57", "O -0.15 2.34 -1.15", "O 0.95 -0.35 -1.61", "O 2.08 1.10 0.23"]}, "Bader_charges_and_volumes_in_HSE06": "Al +2.59 e and 3.5 Å³; H +0.67 e and 1.8 Å³; the perfect host's O -1.68 e and 18.2 Å³; the perfect host's Si +3.35 e and 2.7 Å³", "elastic_dipole_eV": {"HSE06": [4.3, 2.2, 1.1, -2.4, -1.4, -2.8], "DD-r²SCAN": [3.3, 1.3, 1.3, -1.9, -1.7, -1.9], "HSEsol": [4.3, 1.6, 1.0, -2.6, -1.4, -2.6]}, "relaxation_volume_Å3": {"HSE06": 13.2, "DD-r²SCAN": 8.9, "HSEsol": 12.3}, "relaxation_volume_with_the_Fermi_level_at_the_conduction_band_Å3": {"HSE06": 30.0, "DD-r²SCAN": 29.6, "HSEsol": 28.9}, "slopes_of_the_formation_energy": {"meV_per_%_of_biaxial_strain": {"(0 0 1)": {"HSE06": -63, "DD-r²SCAN": -44, "HSEsol": -58}}, "meV_per_%_of_strain_under_uniaxial_stress": {"[1 0 0]": {"HSE06": -51, "DD-r²SCAN": -38, "HSEsol": -52}, "[1 1 0]": {"HSE06": 0, "DD-r²SCAN": 3, "HSEsol": 8}, "[0 1 0]": {"HSE06": -41, "DD-r²SCAN": -22, "HSEsol": -33}}}}, {"charge": 0, "net_spin_μB": 0, "structure_in_HSE06": {"point_group_within_0.1_Å": "1", "in_words": "One Al has 3 O at 1.69 to 1.70 Å and 1 O at 1.89 Å, and lies on a site of Si, which in the perfect crystal has 4 neighbours at a mean 1.61 Å. One H lies between the sites, with 1 O at 0.97 Å. The host's other largest moves are O by 0.33 Å.", "nearest_atoms_Å": ["Al 0.59 0.92 -0.55", "H -0.65 -0.87 0.48", "O -0.66 0.09 0.61", "O 2.01 1.15 0.35", "O -0.18 2.35 -1.03", "O 0.67 -0.32 -1.72"]}, "Bader_charges_and_volumes_in_HSE06": "Al +2.59 e and 3.5 Å³; H +0.66 e and 1.9 Å³", "elastic_dipole_eV": {"HSE06": [3.9, 1.6, 1.8, -0.7, 0.2, -0.8], "DD-r²SCAN": [4.0, 1.6, 1.7, -0.7, 0.3, -0.8], "r²SCAN": [4.1, 1.5, 1.9, -0.6, 0.4, -0.8], "HSEsol": [3.8, 1.1, 1.6, -0.7, 0.3, -0.7]}, "relaxation_volume_Å3": {"HSE06": 12.4, "DD-r²SCAN": 11.1, "r²SCAN": 10.6, "HSEsol": 11.6}, "slopes_of_the_formation_energy": {"meV_per_%_of_biaxial_strain": {"(0 0 1)": {"HSE06": -52, "DD-r²SCAN": -53, "r²SCAN": -51, "HSEsol": -48}}, "meV_per_%_of_strain_under_uniaxial_stress": {"[1 0 0]": {"HSE06": -40, "DD-r²SCAN": -40, "r²SCAN": -39, "HSEsol": -39}, "[1 1 0]": {"HSE06": -10, "DD-r²SCAN": -5, "r²SCAN": -3, "HSEsol": -4}, "[0 1 0]": {"HSE06": -25, "DD-r²SCAN": -23, "r²SCAN": -22, "HSEsol": -20}}}}], "levels": [{"transition": "(+1/0)", "above_the_valence_band_eV": {"HSE06": 0.2, "DD-r²SCAN": 1.83, "HSEsol": 0.18}, "growth_of_its_distance_from_the_valence_band_meV_per_GPa": {"HSE06": -5, "DD-r²SCAN": 14, "HSEsol": -4}, "growth_of_its_distance_from_the_conduction_band_meV_per_GPa": {"HSE06": 110, "DD-r²SCAN": 115, "HSEsol": 108}}], "agreement_of_the_methods": "Each of the defect's volumes and slopes has 3 to 4 methods. Of the 12 that aren't close to zero, they differ on the sign of 1 (the shift of (+1/0) from the valence band), and their range is a median 23% of the largest size. They differ on the order of the charges' volumes. With r²SCAN in a supercell of 288 sites with its own shape and k-point, the relaxation volume of the charge 0 is 10.8 Å³ against 10.6, which differs by 1% of the host's volume per atom. Its dipole's components change by up to 0.1 eV and its principal values by 0.1, of at most 4.5.", "series_in_HSE06": {"hydrostatic_pressure": {"volume_change_%": [-1.5, 0.0, 1.5], "pressure_GPa": [0.52, 0.0, -0.45], "band_gap_eV": [7.754, 7.702, 7.649], "charge_+1": {"change_in_formation_energy_meV": [39, 0, -35], "the_same_at_the_conduction_band_meV": [90, 0, -88], "mean_distance_from_Al_to_its_4_nearest_O_Å": [1.738, 1.739, 1.739], "mean_distance_from_H_to_its_1_nearest_O_Å": [0.98, 0.979, 0.979]}, "charge_0": {"change_in_formation_energy_meV": [37, 0, -37], "mean_distance_from_Al_to_its_4_nearest_O_Å": [1.746, 1.747, 1.747], "mean_distance_from_H_to_its_1_nearest_O_Å": [0.975, 0.975, 0.974]}, "(+1/0)_above_the_valence_band_eV": [0.196, 0.198, 0.195]}, "biaxial_strain_on_(0 0 1)": {"strain_%": [-2.0, -1.0, 0.0, 1.0, 2.0], "stress_GPa": [-1.82, -0.88, 0.0, 0.78, 1.53], "volume_change_per_unit_strain": 1.85, "band_gap_eV": [7.834, 7.768, 7.702, 7.633, 7.55], "rise_of_the_valence_top_beyond_its_mean_slope_meV": [-1, -1, 0, 4, 21], "charge_+1": {"change_in_formation_energy_meV": [114, 60, 0, -59, -106], "the_same_at_the_conduction_band_meV": [246, 126, 0, -128, -258], "mean_distance_from_Al_to_its_4_nearest_O_Å": [1.739, 1.738, 1.739, 1.74, 1.742], "mean_distance_from_H_to_its_1_nearest_O_Å": [0.982, 0.98, 0.979, 0.978, 0.977]}, "charge_0": {"change_in_formation_energy_meV": [100, 51, 0, -53, -108], "mean_distance_from_Al_to_its_4_nearest_O_Å": [1.744, 1.746, 1.747, 1.748, 1.749], "mean_distance_from_H_to_its_1_nearest_O_Å": [0.977, 0.976, 0.975, 0.974, 0.973]}, "(+1/0)_above_the_valence_band_eV": [0.184, 0.189, 0.198, 0.204, 0.195]}, "uniaxial_stress_along_[1 0 0]_unless_another_is_named": {"strain_%": [-1.0, 0.0, 1.0], "stress_GPa": [-0.8, 0.0, 0.8], "volume_change_per_unit_strain": 0.89, "band_gap_eV": [7.733, 7.702, 7.657], "rise_of_the_valence_top_beyond_its_mean_slope_meV": [0, 0, 13], "charge_+1": {"direction": ["[1 1 0]", null, "[1 0 0]"], "change_in_formation_energy_meV": [-1, 0, -36], "the_same_at_the_conduction_band_meV": [30, 0, -82], "mean_distance_from_Al_to_its_4_nearest_O_Å": [1.738, 1.739, 1.739], "mean_distance_from_H_to_its_1_nearest_O_Å": [0.98, 0.979, 0.98]}, "charge_0": {"direction": ["[1 1 0]", null, "[1 0 0]"], "change_in_formation_energy_meV": [9, 0, -40], "mean_distance_from_Al_to_its_4_nearest_O_Å": [1.747, 1.747, 1.748], "mean_distance_from_H_to_its_1_nearest_O_Å": [0.975, 0.975, 0.975]}, "(+1/0)_above_the_valence_band_eV": [0.207, 0.198, 0.194]}}, "run_times": ["HSE06 relaxation and search for lower states of the perfect supercell, in the DFT code (144 atoms): 24 s on one H200.", "HSE06 relaxation and search for lower states, in the DFT code, 2 runs (145 atoms): 25 to 37 s each on one H100.", "HSE06 relaxations and searches for lower states under strain of the perfect supercell, in the DFT code, 2 runs (144 atoms): 36 to 37 s each on one H100.", "HSE06 relaxations and searches for lower states under strain of the perfect supercell, in the DFT code, 2 runs (144 atoms): 39 to 68 s each on one H200.", "HSE06 relaxations and searches for lower states under strain, in the DFT code, 2 runs (145 atoms): 132 to 186 s each on one H100.", "DD-r²SCAN relaxation and search for lower states of the perfect supercell, in the DFT code (144 atoms): 47 s on one H200.", "DD-r²SCAN relaxation and search for lower states, in the DFT code, 2 runs (145 atoms): 38 to 63 s each on one H100.", "r²SCAN relaxation and search for lower states of the perfect supercell, in the DFT code (144 atoms): 97 s on 8 vCPUs (AMD EPYC).", "r²SCAN relaxation and search for lower states, in the DFT code, 2 runs (145 atoms): 141 to 298 s each on 8 vCPUs (Intel Xeon).", "HSEsol relaxation and search for lower states of the perfect supercell, in the DFT code (144 atoms): 46 s on one H200.", "HSEsol relaxation and search for lower states, in the DFT code, 2 runs (145 atoms): 37 to 43 s each on one H100.", "r²SCAN relaxation and search for lower states of the perfect supercell, in the DFT code (288 atoms): 246 s on 16 vCPUs (AMD EPYC).", "r²SCAN relaxation and search for lower states, in the DFT code, 2 runs (289 atoms): 408 to 1,048 s each on 16 vCPUs (Intel Xeon)."]}